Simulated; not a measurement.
{"material": "Pnna BiNbO₄(010) on Fd-3m Si(110)", "family": "junctions of semiconductors and insulators", "design": {"substrate": "Si", "film": "BiNbO4", "fit": 1}, "method": "One abrupt interface between two stoichiometric slabs in vacuum, at 0 K, with the film strained to the substrate. Indices are on the axes of each space group's standard setting. Each crystal was relaxed beforehand in r²SCAN+rVV10 in VASP. The learned potential PET-MAD ranked its faces and endings, and with D3 chose the arrangement, and but for magnetic metals and some other magnets set the film's thinning and inner displacements and each slab's far face, which DFT holds as they are. r²SCAN+rVV10 in our DFT code (PAW, 480 eV, dipole correction) relaxed up to 6 Å on each side of the interface, and the same atoms of each slab alone, for up to three pairs of endings. The values are those of the pair with the highest work of separation less the cost of its two cuts, which is the potential's less what the bare slabs gain in DFT. Band edges are those of the unstrained bulk crystals in HSE06, plus any spin–orbit shift, lined up by the atoms' potentials in each slab's middle, and followed to the interface along any field there. The spin–orbit shifts of BiNbO₄ are HSE06's own, on that build. They're how far the whole zone's edges move, against the mean potential, when the coupling is turned on.", "check_against_measurements": {"summary": "The valence offsets were compared with published measurements on 103 pairs, whatever face was measured, and the conduction offsets on 40, many of them derived from measured gaps. They were 0.91 and 0.93 eV off (root mean square). Half of the valence offsets were within 0.38 eV, but 19 missed by over 1 eV, and the worst by 3.9 eV. Sorted afterwards, those with a face that is said to be made neutral by a partly filled plane, or with a warning of a field, did no better than predicting no change, and those with a gap of over 6 eV were about 1.2 eV off. The work and the dipole are unchecked. About a fifth of the library was added after this comparison: most of its magnets, ordered alloys and semimetals, every crystal of over 24 atoms, and those with Pr, Nd or a noble gas.", "properties": {"valence offset": {"bar": "missed, with a mean error in a change of 0.92 eV, against a bar of 0.35 and 1.76 for predicting no change", "least_change_taken_as_resolved": "0.95 eV"}, "conduction offset": {"bar": "missed, with a mean error in a change of 0.70 eV, against a bar of 0.35 and 1.42 for predicting no change", "least_change_taken_as_resolved": "0.95 eV"}}}, "known_limit": "Our DFT code often warns that a k-mesh, which is shifted off Γ, lacks the crystal's symmetry. For 107 bulk crystals with that warning, the HSE06 gaps were within 0.1 eV of VASP's. Its effect on the slabs is untested.", "warnings": ["Nothing tests how far the two crystals would react in time, or whether this interface could be grown. Other faces, endings or oxygen contents can give very different values."], "caution": "Some of these results are doubtful; see the notes after them.", "substrate": {"formula": "Si", "space_group": "Fd-3m", "lattice_lengths_A": [5.431, 5.431, 5.431], "face": "(110)", "cells_in_the_ending": 1, "outer_planes_before_relaxing": "Si₂, Si₂ at 1.9 Å", "hse06_gap_eV": 1.12, "r2scan_rvv10_gap_without_spin_orbit_coupling_eV": 0.72, "spin_orbit_coupling_included": false, "bare_ionisation_energy_eV": 5.52, "bare_electron_affinity_eV": 4.41}, "film": {"formula": "BiNbO4", "space_group": "Pnna", "lattice_lengths_A": [5.681, 11.672, 4.98], "face": "(010)", "cells_in_the_ending": 1, "outer_planes_before_relaxing": "Bi, O₂ at 1.2 Å, O₂ at 2.2 Å, Nb₂ at 2.9 Å (the cut goes through a plane of Bi₂, and leaves it partly filled, with Bi)", "on_the_relaxed_bare_face": "each element's outermost atom lies at a depth of 0.0 Å for Bi, 0.5 Å for O and 2.4 Å for Nb", "note": "The lattice lengths are the unstrained crystal's, and the bare levels the strained film's.", "hse06_gap_eV": 4.03, "r2scan_rvv10_gap_without_spin_orbit_coupling_eV": 3.42, "spin_orbit_coupling_included": true, "bare_ionisation_energy_eV": 5.64, "bare_electron_affinity_eV": 1.61}, "fit": "3 cells of BiNbO₄(010) on 4 of Si(110), with [100] along [001], in 83.4 Å² and 248 atoms; the film is strained by +2.8% and −4.4% in the plane and +0.2% along its normal", "values": {"valence_offset_eV": -2.91, "conduction_offset_eV": 0.01, "work_of_separation_J_per_m2": 1.49, "shortest_distance_across_A": 1.62, "interface_dipole_eV": -2.79, "alignment": "between types I and II, as the two conduction edges are nearly level"}, "standard_errors": {}, "definitions": {"valence_offset_eV": "The film's valence edge less the substrate's.", "conduction_offset_eV": "The film's conduction edge less the substrate's.", "work_of_separation_J_per_m2": "The energy to part the interface into two relaxed slabs, with the film still strained.", "shortest_distance_across_A": "The shortest distance between an atom of the substrate and one of the film.", "interface_dipole_eV": "How far joining raises the film's levels against the substrate's, from where a common vacuum level puts them."}, "search": ["the learned potential PET-MAD, with D3's dispersion, relaxed 32 placings, and has a work of separation of 1.45 J/m² for this one", "Si ends, before relaxing and in one cell of its face, in Si₂, Si₂ at 1.9 Å", "BiNbO₄ ends, before relaxing and in one cell of its face, in Bi, O₂ at 1.2 Å, O₂ at 2.2 Å, Nb₂ at 2.9 Å (the cut goes through a plane of Bi₂, and leaves it partly filled, with Bi)", "the far face of Si, away from the interface, is capped with hydrogen, which the count of atoms includes"], "other_endings": [], "bonding": "shortest distance across 1.62 Å (O–Si, the film's atom first); contacts within 1.17 times their covalent radii and 0.7 Å of both atoms' shortest: O–Si 4.8 per nm² at 1.62–1.67 Å, Bi–Si 4.8 per nm² at 2.65–2.81 Å", "structure": {"cell_A": [[0.0, 5.431, 0.0], [-15.361, 0.0, 0.0], [0.0, 0.0, 60.48]], "symbols": "Si Si Si Si Si Si Si Si Si Si Si Si Si Si Si Si Si Si Si Si Si Si Si Si H H Si Si Si Si Si Si Si Si Si Si Si Si Si Si Si Si Si Si Si Si Si Si Si Si H H Si Si Si Si Si Si Si Si Si Si Si Si Si Si Si Si Si Si Si Si Si Si Si Si H H Si Si Si Si Si Si Si Si Si Si Si Si Si Si Si Si Si Si Si Si Si Si Si Si H H Bi O O O O Nb Nb O O O O Bi Bi O O O O Nb Nb O O O O Bi Bi O O O O Nb Nb O O O O Bi Bi O O O O Nb Nb O O O O Bi Bi O O O O Nb Nb O O O O Bi Bi O O O O Nb Nb O O O O Bi Bi O O O O Nb Nb O O O O Bi Bi O O O O Nb Nb O O O O Bi Bi O O O O Nb Nb O O O O Bi Bi O O O O Nb Nb O O O O Bi Bi O O O O Nb Nb O O O O Bi Bi O O O O Nb Nb O O O O Bi", "substrate_atoms": 104, "positions_from_the_learned_potential_A": [[-11.51, 1.35, 8.51], [-9.59, 0.02, 8.51], [-9.59, 4.08, 10.41], [-11.52, 2.72, 10.41], [-11.52, 1.36, 12.33], [-9.6, 0.0, 12.33], [-9.6, 4.07, 14.24], [-11.52, 2.72, 14.24], [-11.52, 1.36, 16.16], [-9.6, 0.0, 16.16], [-9.6, 4.07, 18.08], [-11.52, 2.72, 18.08], [-11.52, 1.36, 20.0], [-9.6, 0.0, 20.0], [-9.6, 4.07, 21.92], [-11.52, 2.72, 21.92], [-11.52, 1.36, 23.84], [-9.6, 0.0, 23.84], [-9.6, 4.08, 25.79], [-11.53, 2.72, 25.8], [-11.53, 1.32, 27.72], [-9.57, 0.04, 27.69], [-9.61, 4.1, 29.62], [-11.58, 2.73, 29.62], [-11.51, 2.22, 7.3], [-9.59, 4.58, 7.3], [-7.67, 1.35, 8.51], [-5.75, 0.02, 8.51], [-5.75, 4.08, 10.41], [-7.67, 2.72, 10.41], [-7.68, 1.36, 12.33], [-5.76, 0.0, 12.33], [-5.76, 4.07, 14.24], [-7.68, 2.72, 14.24], [-7.68, 1.36, 16.16], [-5.76, 0.0, 16.16], [-5.76, 4.07, 18.08], [-7.68, 2.72, 18.08], [-7.68, 1.36, 20.0], [-5.76, 0.0, 20.0], [-5.76, 4.07, 21.92], [-7.68, 2.72, 21.92], [-7.68, 1.36, 23.84], [-5.76, 0.0, 23.84], [-5.78, 4.09, 25.81], [-7.67, 2.72, 25.72], [-7.61, 1.39, 27.63], [-5.71, 5.34, 27.83], [-5.46, 3.96, 29.93], [-7.61, 2.93, 29.42], [-7.67, 2.22, 7.3], [-5.75, 4.58, 7.3], [-3.83, 1.35, 8.51], [-1.91, 0.02, 8.51], [-1.91, 4.08, 10.41], [-3.83, 2.72, 10.41], [-3.84, 1.36, 12.33], [-1.92, 0.0, 12.33], [-1.92, 4.07, 14.24], [-3.84, 2.72, 14.24], [-3.84, 1.36, 16.16], [-1.92, 0.0, 16.16], [-1.92, 4.07, 18.08], [-3.84, 2.72, 18.08], [-3.84, 1.36, 20.0], [-1.92, 0.0, 20.0], [-1.92, 4.07, 21.92], [-3.84, 2.72, 21.92], [-3.84, 1.36, 23.84], [-1.92, 0.0, 23.84], [-1.89, 4.03, 25.69], [-3.86, 2.75, 25.71], [-3.88, 1.31, 27.53], [-1.91, 0.06, 27.48], [-2.02, 3.8, 29.03], [-3.76, 2.44, 29.52], [-3.83, 2.22, 7.3], [-1.91, 4.58, 7.3], [-15.35, 1.35, 8.51], [-13.43, 0.02, 8.51], [-13.43, 4.08, 10.41], [-15.36, 2.72, 10.41], [-15.36, 1.36, 12.33], [-13.44, 0.0, 12.33], [-13.44, 4.07, 14.24], [0.0, 2.72, 14.24], [0.0, 1.36, 16.16], [-13.44, 0.0, 16.16], [-13.44, 4.07, 18.08], [0.0, 2.72, 18.08], [0.0, 1.36, 20.0], [-13.44, 0.0, 20.0], [-13.44, 4.07, 21.92], [-15.36, 2.72, 21.92], [-15.36, 1.36, 23.84], [-13.44, 0.0, 23.84], [-13.46, 4.07, 25.75], [-15.35, 2.67, 25.84], [-0.01, 1.4, 27.89], [-13.5, 5.42, 27.66], [-13.56, 4.01, 29.49], [-0.18, 2.82, 29.97], [-15.35, 2.22, 7.3], [-13.43, 4.58, 7.3], [-4.06, 3.33, 53.18], [-0.83, 4.01, 52.61], [-4.94, 1.45, 52.7], [-3.31, 4.9, 51.64], [-2.9, 2.4, 51.56], [-4.34, 0.9, 51.0], [-1.61, 3.7, 50.9], [-0.7, 5.38, 50.27], [-5.42, 2.59, 50.22], [-2.56, 3.93, 49.13], [-3.46, 1.2, 49.2], [-4.16, 3.07, 48.0], [-1.88, 0.36, 47.99], [-3.45, 4.91, 46.83], [-2.59, 2.19, 46.83], [-5.58, 3.74, 45.76], [-0.46, 1.02, 45.76], [-1.74, 2.57, 45.07], [-4.3, 5.29, 45.07], [-3.04, 3.72, 44.39], [-3.0, 1.0, 44.38], [-5.16, 4.92, 43.31], [-0.88, 2.21, 43.31], [-4.44, 3.09, 42.14], [-1.6, 0.38, 42.15], [-0.88, 3.97, 40.98], [-5.15, 1.26, 40.98], [-3.03, 5.13, 39.92], [-3.01, 2.42, 39.91], [-4.3, 0.87, 39.23], [-1.73, 3.59, 39.22], [-0.49, 5.17, 38.54], [-5.55, 2.45, 38.53], [-2.6, 3.96, 37.47], [-3.44, 1.24, 37.47], [-4.16, 3.07, 36.3], [-1.88, 0.36, 36.29], [-3.48, 4.98, 35.09], [-2.6, 2.26, 35.08], [-5.25, 3.49, 34.02], [-0.42, 1.17, 34.16], [-1.71, 2.59, 33.37], [-4.37, 5.12, 33.34], [-2.86, 3.8, 32.65], [-2.99, 1.0, 32.79], [-4.98, 4.79, 31.33], [-0.76, 2.27, 31.44], [-2.26, 0.39, 30.82], [-9.18, 3.33, 53.18], [-5.95, 4.01, 52.61], [-10.06, 1.45, 52.7], [-8.43, 4.9, 51.64], [-8.02, 2.4, 51.56], [-9.46, 0.9, 51.0], [-6.73, 3.7, 50.9], [-5.82, 5.38, 50.27], [-10.55, 2.59, 50.22], [-7.68, 3.93, 49.13], [-8.58, 1.2, 49.2], [-9.28, 3.07, 48.0], [-7.0, 0.36, 47.99], [-8.57, 4.91, 46.83], [-7.71, 2.19, 46.83], [-10.7, 3.74, 45.76], [-5.58, 1.02, 45.76], [-6.86, 2.57, 45.07], [-9.42, 5.29, 45.07], [-8.16, 3.72, 44.39], [-8.12, 1.0, 44.38], [-10.28, 4.92, 43.31], [-6.0, 2.21, 43.31], [-9.56, 3.09, 42.14], [-6.72, 0.38, 42.15], [-6.01, 3.97, 40.98], [-10.27, 1.26, 40.98], [-8.15, 5.13, 39.92], [-8.13, 2.42, 39.91], [-9.42, 0.87, 39.23], [-6.85, 3.59, 39.22], [-5.61, 5.17, 38.54], [-10.67, 2.45, 38.53], [-7.72, 3.96, 37.47], [-8.56, 1.24, 37.47], [-9.28, 3.07, 36.3], [-7.0, 0.36, 36.29], [-8.73, 5.02, 35.12], [-7.63, 2.26, 35.18], [-10.54, 3.58, 33.48], [-5.75, 0.73, 34.01], [-6.74, 2.52, 33.36], [-9.34, 5.13, 33.31], [-7.8, 3.95, 32.82], [-8.26, 1.19, 32.72], [-9.55, 5.01, 31.02], [-5.94, 2.05, 31.75], [-7.37, 0.71, 30.77], [-14.3, 3.33, 53.18], [-11.07, 4.01, 52.61], [-15.18, 1.45, 52.7], [-13.55, 4.9, 51.64], [-13.14, 2.4, 51.56], [-14.58, 0.9, 51.0], [-11.85, 3.7, 50.9], [-10.94, 5.38, 50.27], [-0.3, 2.59, 50.22], [-12.8, 3.93, 49.13], [-13.7, 1.2, 49.2], [-14.4, 3.07, 48.0], [-12.12, 0.36, 47.99], [-13.69, 4.91, 46.83], [-12.83, 2.19, 46.83], [-0.46, 3.74, 45.76], [-10.7, 1.02, 45.76], [-11.98, 2.57, 45.07], [-14.54, 5.29, 45.07], [-13.28, 3.72, 44.39], [-13.24, 1.0, 44.38], [-0.04, 4.92, 43.31], [-11.12, 2.21, 43.31], [-14.68, 3.09, 42.14], [-11.84, 0.38, 42.15], [-11.13, 3.97, 40.98], [-0.03, 1.26, 40.98], [-13.27, 5.13, 39.92], [-13.25, 2.42, 39.91], [-14.54, 0.87, 39.23], [-11.97, 3.59, 39.22], [-10.73, 5.17, 38.54], [-0.43, 2.45, 38.53], [-12.84, 3.96, 37.47], [-13.68, 1.24, 37.47], [-14.4, 3.07, 36.3], [-12.12, 0.36, 36.29], [-13.71, 4.96, 35.19], [-12.69, 2.3, 35.09], [-0.51, 3.79, 34.22], [-10.83, 0.87, 33.67], [-12.08, 2.43, 33.3], [-14.8, 5.23, 33.38], [-13.28, 3.8, 32.77], [-13.41, 1.04, 32.69], [-0.34, 5.07, 31.8], [-11.57, 2.12, 31.16], [-12.14, 5.25, 31.39]], "relaxed_positions_A": [[-11.51, 1.35, 8.51], [-9.59, 0.02, 8.51], [-9.59, 4.08, 10.41], [-11.52, 2.72, 10.41], [-11.52, 1.36, 12.33], [-9.6, 0.0, 12.33], [-9.6, 4.07, 14.24], [-11.52, 2.72, 14.24], [-11.52, 1.36, 16.16], [-9.6, 0.0, 16.16], [-9.6, 4.07, 18.08], [-11.52, 2.72, 18.08], [-11.52, 1.36, 20.0], [-9.6, 0.0, 20.0], [-9.6, 4.07, 21.92], [-11.52, 2.72, 21.92], [-11.52, 1.36, 23.84], [-9.6, 0.0, 23.84], [-9.55, 4.08, 25.8], [-11.48, 2.73, 25.8], [-11.46, 1.34, 27.73], [-9.55, -0.01, 27.77], [-9.63, 4.01, 29.71], [-11.57, 2.65, 29.7], [-11.51, 2.22, 7.3], [-9.59, 4.58, 7.3], [-7.67, 1.35, 8.51], [-5.75, 0.02, 8.51], [-5.75, 4.08, 10.41], [-7.67, 2.72, 10.41], [-7.68, 1.36, 12.33], [-5.76, 0.0, 12.33], [-5.76, 4.07, 14.24], [-7.68, 2.72, 14.24], [-7.68, 1.36, 16.16], [-5.76, 0.0, 16.16], [-5.76, 4.07, 18.08], [-7.68, 2.72, 18.08], [-7.68, 1.36, 20.0], [-5.76, 0.0, 20.0], [-5.76, 4.07, 21.92], [-7.68, 2.72, 21.92], [-7.68, 1.36, 23.84], [-5.76, 0.0, 23.84], [-5.75, 4.12, 25.86], [-7.63, 2.7, 25.77], [-7.58, 1.37, 27.71], [-5.66, 5.35, 27.95], [-5.47, 3.86, 30.11], [-7.61, 2.85, 29.56], [-7.67, 2.22, 7.3], [-5.75, 4.58, 7.3], [-3.83, 1.35, 8.51], [-1.91, 0.02, 8.51], [-1.91, 4.08, 10.41], [-3.83, 2.72, 10.41], [-3.84, 1.36, 12.33], [-1.92, 0.0, 12.33], [-1.92, 4.07, 14.24], [-3.84, 2.72, 14.24], [-3.84, 1.36, 16.16], [-1.92, 0.0, 16.16], [-1.92, 4.07, 18.08], [-3.84, 2.72, 18.08], [-3.84, 1.36, 20.0], [-1.92, 0.0, 20.0], [-1.92, 4.07, 21.92], [-3.84, 2.72, 21.92], [-3.84, 1.36, 23.84], [-1.92, 0.0, 23.84], [-1.91, 4.05, 25.7], [-3.87, 2.74, 25.73], [-3.84, 1.4, 27.63], [-1.89, 0.11, 27.49], [-1.91, 4.19, 29.34], [-3.57, 2.59, 29.62], [-3.83, 2.22, 7.3], [-1.91, 4.58, 7.3], [-15.35, 1.35, 8.51], [-13.43, 0.02, 8.51], [-13.43, 4.08, 10.41], [-15.36, 2.72, 10.41], [-15.36, 1.36, 12.33], [-13.44, 0.0, 12.33], [-13.44, 4.07, 14.24], [0.0, 2.72, 14.24], [0.0, 1.36, 16.16], [-13.44, 0.0, 16.16], [-13.44, 4.07, 18.08], [0.0, 2.72, 18.08], [0.0, 1.36, 20.0], [-13.44, 0.0, 20.0], [-13.44, 4.07, 21.92], [-15.36, 2.72, 21.92], [-15.36, 1.36, 23.84], [-13.44, 0.0, 23.84], [-13.4, 4.09, 25.73], [-15.32, 2.76, 25.7], [0.03, 1.46, 27.62], [-13.43, 5.5, 27.59], [-13.43, 4.09, 29.42], [-0.01, 2.85, 29.54], [-15.35, 2.22, 7.3], [-13.43, 4.58, 7.3], [-4.3, 3.21, 53.44], [-1.07, 3.89, 52.87], [-5.18, 1.32, 52.96], [-3.54, 4.77, 51.9], [-3.14, 2.28, 51.82], [-4.58, 0.78, 51.26], [-1.85, 3.57, 51.16], [-0.94, 5.26, 50.53], [-5.66, 2.46, 50.48], [-2.8, 3.8, 49.39], [-3.69, 1.07, 49.46], [-4.4, 2.94, 48.26], [-2.12, 0.23, 48.25], [-3.69, 4.79, 47.1], [-2.83, 2.07, 47.09], [-5.82, 3.61, 46.02], [-0.7, 0.9, 46.02], [-1.98, 2.45, 45.33], [-4.54, 5.16, 45.33], [-3.28, 3.59, 44.65], [-3.24, 0.88, 44.64], [-5.4, 4.8, 43.57], [-1.12, 2.08, 43.57], [-4.68, 2.97, 42.41], [-1.84, 0.25, 42.41], [-1.12, 3.85, 41.25], [-5.39, 1.13, 41.24], [-3.27, 5.01, 40.18], [-3.25, 2.29, 40.17], [-4.54, 0.75, 39.49], [-1.97, 3.47, 39.48], [-0.73, 5.04, 38.8], [-5.79, 2.33, 38.79], [-2.84, 3.83, 37.73], [-3.67, 1.12, 37.73], [-4.4, 2.94, 36.56], [-2.12, 0.23, 36.56], [-3.74, 4.83, 35.42], [-2.71, 2.19, 35.5], [-5.44, 3.26, 34.32], [-0.87, 0.74, 34.18], [-2.02, 2.38, 33.74], [-4.62, 5.0, 33.53], [-2.96, 3.77, 33.0], [-3.6, 1.05, 33.3], [-5.2, 4.6, 31.59], [-0.16, 1.81, 30.77], [-2.03, 0.8, 31.15], [-9.42, 3.21, 53.44], [-6.19, 3.89, 52.87], [-10.3, 1.32, 52.96], [-8.67, 4.77, 51.9], [-8.26, 2.28, 51.82], [-9.7, 0.78, 51.26], [-6.97, 3.57, 51.16], [-6.06, 5.26, 50.53], [-10.78, 2.46, 50.48], [-7.92, 3.8, 49.39], [-8.82, 1.07, 49.46], [-9.52, 2.94, 48.26], [-7.24, 0.23, 48.25], [-8.81, 4.79, 47.1], [-7.95, 2.07, 47.09], [-10.94, 3.61, 46.02], [-5.82, 0.9, 46.02], [-7.1, 2.45, 45.33], [-9.66, 5.16, 45.33], [-8.4, 3.59, 44.65], [-8.36, 0.88, 44.64], [-10.52, 4.8, 43.57], [-6.24, 2.08, 43.57], [-9.8, 2.97, 42.41], [-6.96, 0.25, 42.41], [-6.24, 3.85, 41.25], [-10.51, 1.13, 41.24], [-8.39, 5.01, 40.18], [-8.37, 2.29, 40.17], [-9.66, 0.75, 39.49], [-7.09, 3.47, 39.48], [-5.85, 5.04, 38.8], [-10.91, 2.33, 38.79], [-7.96, 3.83, 37.73], [-8.79, 1.12, 37.73], [-9.52, 2.94, 36.56], [-7.24, 0.23, 36.56], [-8.95, 4.87, 35.39], [-7.89, 2.11, 35.45], [-10.68, 3.43, 33.63], [-6.12, 0.46, 34.3], [-6.9, 2.31, 33.62], [-9.49, 4.96, 33.55], [-7.97, 3.78, 33.1], [-8.48, 1.03, 32.87], [-9.67, 4.93, 31.1], [-6.1, 1.87, 32.02], [-7.52, 0.59, 30.94], [-14.54, 3.21, 53.44], [-11.31, 3.89, 52.87], [-15.42, 1.32, 52.96], [-13.79, 4.77, 51.9], [-13.38, 2.28, 51.82], [-14.82, 0.78, 51.26], [-12.09, 3.57, 51.16], [-11.18, 5.26, 50.53], [-0.54, 2.46, 50.48], [-13.04, 3.8, 49.39], [-13.94, 1.07, 49.46], [-14.64, 2.94, 48.26], [-12.36, 0.23, 48.25], [-13.93, 4.79, 47.1], [-13.07, 2.07, 47.09], [-0.7, 3.61, 46.02], [-10.94, 0.9, 46.02], [-12.22, 2.45, 45.33], [-14.78, 5.16, 45.33], [-13.52, 3.59, 44.65], [-13.48, 0.88, 44.64], [-0.28, 4.8, 43.57], [-11.36, 2.08, 43.57], [-14.92, 2.97, 42.41], [-12.08, 0.25, 42.41], [-11.37, 3.85, 41.25], [-0.27, 1.13, 41.24], [-13.51, 5.01, 40.18], [-13.49, 2.29, 40.17], [-14.78, 0.75, 39.49], [-12.21, 3.47, 39.48], [-10.97, 5.04, 38.8], [-0.67, 2.33, 38.79], [-13.08, 3.83, 37.73], [-13.92, 1.12, 37.73], [-14.64, 2.94, 36.56], [-12.36, 0.23, 36.56], [-13.97, 4.84, 35.48], [-12.88, 2.21, 35.39], [-0.47, 3.36, 34.34], [-10.96, 0.76, 34.02], [-12.24, 2.26, 33.6], [-14.93, 4.95, 33.53], [-13.29, 3.69, 33.01], [-13.53, 0.9, 32.98], [-0.21, 4.66, 31.91], [-11.76, 1.98, 31.21], [-12.22, 5.18, 31.54]], "largest_force_eV_per_A": 0.05}, "notes_on_the_results": {"warnings": ["Alone, the slab of Si has states deep in its gap, as a face that isn't fully reconstructed does. Its bare levels, the dipole and the work may therefore be far from a real surface's, and so may the line-up where the crystals hardly bond.", "BiNbO₄'s bare levels, and so the dipole, are those of its partly filled plane, and may be far from a real surface's. So may the line-up, where the crystals hardly bond.", "The joined cell has rearranged, moving an atom of O in BiNbO₄ by 1.5 Å, and another search could end elsewhere.", "The crystals have begun to react or mix, and the values include that. These atoms have lost at least half of their shortest bonds to their own crystal, and are bonded to the other: 1 O of BiNbO₄ (from Bi to Si) and 1 O of BiNbO₄ (from Nb to Si).", "The comparison with measurements had no search of the whole zone, and took every spin–orbit shift from r²SCAN, so it doesn't test how the edges of BiNbO₄ are found here."]}, "run_times": ["structure search with the learned potential PET-MAD and D3 (248 atoms): 685 s on 16 vCPUs (AMD EPYC).", "r²SCAN+rVV10 potentials and edges of a bulk crystal in our DFT code, 2 runs (2 to 24 atoms): 5 to 6 s each on 16 vCPUs (AMD EPYC, Intel Xeon).", "HSE06 band edges of a bulk crystal in our DFT code (2 atoms): 6 s on 16 vCPUs (Intel Xeon).", "HSE06 band edges of a bulk crystal in our DFT code (24 atoms): 8 s on 60 vCPUs (AMD EPYC).", "r²SCAN+rVV10 relaxation of a slab in our DFT code, 3 runs (104 to 248 atoms): 99 to 3,584 s each on 16 vCPUs (AMD EPYC).", "r²SCAN+rVV10 single point of a slab in our DFT code, 3 runs (104 to 248 atoms): 38 to 409 s each on 16 vCPUs (AMD EPYC).", "HSE06 band edges of Si, at listed points and over the zone, in our DFT code (2 atoms): 7 s on 16 vCPUs (AMD EPYC).", "HSE06 band edges of BiNbO₄, at listed points and over the zone, in our DFT code (24 atoms): 23 s on 16 vCPUs (Intel Xeon).", "HSE06 band edges of BiNbO₄ over the zone, without and with spin–orbit coupling, each started from r²SCAN, in our DFT code (24 atoms): 399 s on 16 vCPUs (Intel Xeon)."]}